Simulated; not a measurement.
{"property": "local vibrational modes of a defect", "host": "zinc-blende GaP", "formula": "GaP", "defect": "O on a site of P", "symbol": "O_P", "charge": "+1", "space_group_of_the_host": "F-43m", "series": ["Local modes of an atom on a site of P in zinc-blende GaP", "Local modes of O_P in zinc-blende GaP, by charge", "Local modes of O_P(+1) across hosts"], "method": "Every value is calculated by DFT, and not measured, in the plane-wave PAW program VASP 6.6.1, and is in the meta-GGA r²SCAN unless it's under another method's name. The cell has 64 sites, on the lattice of r²SCAN in our DFT code, with a shifted 2×2×2 k-mesh, a cutoff of 500 eV and the PAW files Ga_d_GW, O_GW_new and P_GW. Its charge has a uniform background, and its forces no correction for that. Each run began with a rough one in PBEsol, from neutral atoms, whose mismatch in charge can set off a BRMIX warning there. The form and spin that it starts from were the lowest at this charge in HSE06, in a search of many sites, shapes and spins in our DFT code, on an earlier build, in which this charge is stable for some Fermi levels. That leaves out states whose carrier spreads into the host's bands. Such a search misses a lower form in about 4% of cases. r²SCAN relaxed that start, and moved the light atom (O#1) by ±0.02 Å along three axes. The other force constants began as the perfect supercell's in r²SCAN, with guessed springs for new bonds. Those that a local mode needs were then calculated, by further moves along it, until at least 95% of it lay along calculated moves. That analysis is by our own code. To compare methods, r²SCAN, the screened hybrid HSE06 and the GGAs PBEsol and RPBE were each set to relax the defect in a cell of 64 sites with one k-point, and to move it there along the highest of those modes, up to three (only the highest of a degenerate set), allowing for a small change in their shape. All keep that one lattice. Each method's own would change its values. There is no dispersion term, spin–orbit coupling, temperature or zero-point expansion of the lattice.", "lab_check": "For modes of heavier atoms, r²SCAN passed a check against 45 measured lines in semiconductors, with none in an oxide. It found no mode for one. Its harmonic values of the rest were 2.0% off on average and 9% at worst, and its changes between defects in one host were 8% off, with the right sign in 269 of the 270 that were over 3%. HSE06 was about 2% off, and PBEsol and RPBE 3 to 4% too low. Over both H and heavier atoms, 45 isotope shifts were 4.6% off. Most of the measured lines were read in abstracts, reviews and tables, and no mode in a gap of the host's bands was among them.", "known_error": "No larger cell was tried in this host. In silicon, a cell of this size with this k-mesh mostly gave wavenumbers up to 3% lower than one of 216 sites, and another structure for H beside Pt or Ag. Harder PAW files at 950 eV changed 115 defects' modes by 0.5% on average and 7% at most. Moving every atom changed three defects' by at most 0.2%. A mode near a band's edge can count as local in one cell and not in another, and one can be missed if it's weakly localised, above all in a gap, or if it lies mostly on a displaced neighbour. Under 1,000 cm⁻¹ HSE06's values, which come from its forces, are now and then rough. ", "definitions": "A local mode here lies outside the perfect crystal's phonon bands (over 1% above their top, or in a gap and 2.5% clear of them), and has at least 30% of its kinetic energy on the light atoms and their neighbours. The defect's other atoms may have modes of their own, which are given apart, and only where they were calculated and lie over 2% above the bands. The point group is that of the atoms within about 3 Å of the defect, to 0.05 Å. Modes that it makes degenerate are given as one, at their mean, since the cell's shape and its k-points can split them, and can lower the point group too. Wavenumbers are harmonic unless they're called anharmonic, and are for each element's commonest isotope. Whether a mode shows in infrared absorption or Raman scattering isn't calculated. A light atom's force constants and own wavenumbers are with every other atom held, along its three principal axes, and aren't lines of a spectrum. Its quartiles are those of the wavenumbers among which its kinetic energy along that axis is shared once all atoms move. Inside the host's bands these are rough, since they rest mostly on the perfect crystal's force constants, and are no sharp lines. A small v is a vacancy.", "notes": ["RPBE has no value for a mode that may mix strongly with others in that method, or that it found unstable."], "structure_in_r²SCAN": {"shape": "One O lies 0.39 Å from a 4-fold site of P, with 3 Ga at 2.03 Å.", "point_group": "C3v", "atoms_Å": {"O#1": "0.000 0.000 0.000", "Ga#2": "1.380 -1.051 1.050", "Ga#3": "-1.051 -1.051 -1.382", "Ga#4": "-1.051 1.382 1.050", "P#5": "2.976 2.979 -0.203", "P#6": "0.202 2.978 -2.978", "P#7": "2.975 0.203 -2.979"}, "largest_force_left_eV/Å": 0.005}, "electrons_in_r²SCAN": {"net_spin_μB": 0, "least_gap_within_one_spin_at_the_k_point_eV": 1.67, "energies_of_other_net_spins_above_it_unrelaxed_with_64_sites_and_one_k_point_eV": {"2 μB": 1.64}}, "top_of_the_host's_phonon_bands_in_r²SCAN": "398 cm⁻¹, from the force constants of a perfect cell of 216 sites. Those lack the long-range field of the longest longitudinal optical waves, which may lie higher, or in a gap. Without that field a gap among the optical bands can also close, and a mode in it then isn't listed.", "local_modes": [{"r²SCAN_wavenumber_cm⁻¹": 414, "degeneracy": 2, "split_in_this_cell_into_cm⁻¹": [414, 413], "lies": "4% above the host's phonon bands, but so near them that the longest longitudinal optical waves, which the cell lacks, may reach it", "shares_of_its_kinetic_energy": {"O#1": 0.6, "P#7": 0.04, "P#5": 0.04, "P#6": 0.04}, "isotopes_in_r²SCAN": [{"change": "¹⁸O in place of ¹⁶O at O#1", "no_value": "It then mixes with other modes, or no longer counts as local."}], "by_method_with_64_sites_and_one_k_point_cm⁻¹": {"r²SCAN": 411, "HSE06": 421, "PBEsol": 397}, "methods'_range_as_%_of_their_mean": 5.8}, {"r²SCAN_wavenumber_cm⁻¹": 276, "degeneracy": 1, "lies": "in the gap between the host's phonon bands, from 255 to 329 cm⁻¹", "shares_of_its_kinetic_energy": {"O#1": 0.63, "Ga#2": 0.06, "Ga#3": 0.06, "Ga#4": 0.06}, "moves_for_a_longest_of_1": {"O#1": "0.58 0.58 -0.58", "Ga#2": "0.00 -0.10 0.10", "Ga#3": "-0.10 -0.10 0.00", "Ga#4": "-0.10 0.00 0.10", "P#5": "0.05 0.05 -0.01", "P#6": "0.02 0.05 -0.05", "P#7": "0.05 0.01 -0.05"}, "changes_of_bonds_with_those_moves": {"O#1–Ga#2": 0.31, "O#1–Ga#4": 0.31, "O#1–Ga#3": 0.32}, "direction_of_O#1's_move": "0° from a ⟨111⟩ direction", "isotopes_in_r²SCAN": [{"change": "¹⁸O in place of ¹⁶O at O#1", "wavenumber_cm⁻¹": 267, "shift_cm⁻¹": -9.5}], "by_method_with_64_sites_and_one_k_point_cm⁻¹": {"r²SCAN": 269, "HSE06": 288, "PBEsol": 266, "RPBE": 275}, "methods'_range_as_%_of_their_mean": 8.0}], "modes_above_the_bands_on_the_defect's_other_atoms": [{"r²SCAN_wavenumber_cm⁻¹": 406, "atom_with_the_largest_share": "P (27%), 4.2 Å from the nearest light atom, with Ga at 2.30 Å, Ga at 2.37 Å, Ga at 2.37 Å and Ga at 2.40 Å"}, {"r²SCAN_wavenumber_cm⁻¹": 406, "atom_with_the_largest_share": "P (28%), 4.2 Å from the nearest light atom, with Ga at 2.30 Å, Ga at 2.37 Å, Ga at 2.37 Å and Ga at 2.40 Å"}], "light_atoms_in_r²SCAN": [{"atom": "O#1", "neighbours_Å": {"Ga#2": 2.028, "Ga#4": 2.029, "Ga#3": 2.029}, "principal_axes": [{"axis": "0.81 -0.46 0.35", "force_constant_eV/Å²": 8.97, "own_wavenumber_cm⁻¹": 391, "quartiles_cm⁻¹": [400, 410, 410]}, {"axis": "0.06 0.67 0.74", "force_constant_eV/Å²": 8.91, "own_wavenumber_cm⁻¹": 389, "quartiles_cm⁻¹": [390, 410, 410]}, {"axis": "0.58 0.58 -0.58", "force_constant_eV/Å²": 3.92, "own_wavenumber_cm⁻¹": 258, "quartiles_cm⁻¹": [230, 280, 280]}]}], "bonds_by_method_with_64_sites_and_one_k_point_Å": {"mean from O#1 to Ga#2, Ga#4 and Ga#3": {"r²SCAN": 2.028, "HSE06": 2.019, "PBEsol": 2.027, "RPBE": 2.072}}, "host_crystal": {"primitive_cell_Å": ["2.7260 -2.7260 0.0000", "-2.7260 0.0000 -2.7260", "2.7260 2.7260 0.0000"], "supercell_matrices": {"64 sites": [[-2, -4, -2], [-2, 0, 2], [-2, 0, -2]]}}, "run_times": ["r²SCAN relaxation, force constants and local modes, in VASP, in the small cell, on a 2×2×2 k-mesh (64 atoms): 5,523 s on 32 vCPUs (AMD EPYC).", "r²SCAN relaxation and displacements, in VASP, in the small cell (64 atoms): 1,217 s on 16 vCPUs (AMD EPYC).", "HSE06 relaxation and displacements, in VASP, in the small cell (64 atoms): 1,234 s on 32 vCPUs (Intel Xeon).", "PBEsol relaxation and displacements, in VASP, in the small cell (64 atoms): 345 s on 16 vCPUs (Intel Xeon).", "RPBE relaxation and displacements, in VASP, in the small cell (64 atoms): 616 s on 16 vCPUs (AMD EPYC).", "r²SCAN single point at another spin, in VASP, in the small cell (64 atoms): 203 s on 16 vCPUs (AMD EPYC)."]}